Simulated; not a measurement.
{"formula": "LaAu4Al8Si", "space_group": "I4/mmm", "property": "plasma frequency and Fermi velocity", "method": {"name": "r²SCAN", "program": "The DFT code and BoltzTraP2 26.3.1", "known_error": "In our tests on 28 metals, its plasma frequencies missed the measured ones by 13% in the median and were mostly too high, most of all in the magnets Fe and FeSn, at 1.7 and 2.6 times the measured."}, "notes": ["BoltzTraP2 interpolated the bands from 5152 irreducible k-points. The sums over the Fermi surface are at 300 K, without spin–orbit coupling. The plasma frequency is Drude's, unscreened. All electrons are taken to have one mean free path λ, which isn't calculated. Correlations that make electrons heavier are left out."], "values": {"plasma_frequency_eV": 4.2, "rms_fermi_velocity_1e5_m_per_s": 7.37, "resistivity_times_mean_free_path_1e-16_ohm_m2": 22.3, "lowest_plasma_frequency_eV": 3.19, "highest_plasma_frequency_eV": 4.62, "resistivity_times_mean_free_path_along_best_axis_1e-16_ohm_m2": 18.6, "resistivity_times_mean_free_path_along_worst_axis_1e-16_ohm_m2": 36.6}, "structure": {"cell": {"a": 6.064, "c": 28.498}, "sites": [["La", "4d", 0, 0.5, 0.25], ["Au", "2a", 0, 0, 0], ["Au", "2b", 0, 0, 0.5], ["Au", "4e", 0, 0, 0.2059], ["Au", "8g", 0, 0.5, 0.1046], ["Al", "16m", 0.2495, 0.2495, 0.3447], ["Al", "16m", 0.2495, 0.2495, 0.4477], ["Si", "4e", 0, 0, 0.2931]], "relaxed_in": "r²SCAN", "starting_structure": "a guess, made by putting other elements into another crystal's structure, and relaxing or resizing it with learned potentials"}, "ground_state": {"method": "r²SCAN", "program": "dft", "energy_above_hull_meV_per_atom": 0, "magnetic_order": "none"}, "notes_on_the_results": {"notes": ["The plasma frequency is 4.62 eV in the ab plane and 3.19 along c, with a root mean square of 4.20. On their own k-mesh, these sums have 0.23 states per eV and atom at the Fermi level.", "The resistivity times λ is 18.6 × 10⁻¹⁶ Ω m² in the ab plane and 36.6 along c, with a harmonic mean of 22.3."]}, "run_times": {"this_property": ["r²SCAN single point with band energies, 19 runs (28 atoms, 100 k-points): from 13 s (bands at 22 k-points) to 3.9 min (bands at 684 k-points) on 16 vCPUs, summing to 26 min.", "BoltzTraP2, band interpolation and Boltzmann transport, 6 runs (28 atoms, 11 bands): from 6 s (22 irreducible k-points) to 27 s (1,872 irreducible k-points) on 4 vCPUs (AMD EPYC), summing to 66 s.", "BoltzTraP2, band interpolation and Boltzmann transport (28 atoms, 11 bands, 5,152 irreducible k-points): 2.2 min on 32 vCPUs (AMD EPYC).", "Together these used 8.1 vCPU-hours."]}}